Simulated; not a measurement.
{"property": "segregation of a dopant, solute or vacancy to a planar fault", "host": "Si", "host_structure": "diamond-cubic", "fault": "coherent twin boundary on (1 1 1)", "guest": "interstitial Na, at a charge of +1", "series": ["Interstitials at the coherent twin boundary on (1 1 1) in diamond-cubic Si"], "definition": "A segregation energy is that of the cell with the guest at a site, less that with it at the reference, 5.9 Å from the fault's middle. A negative one means that the fault binds the guest. The cell has a uniform background of opposite charge, and no free carriers. The record is for this charge alone, which needn't be the stable one.", "method": "r²SCAN in VASP 6.6.1, with plane waves and PAW, in a fixed periodic cell of 288 sites, in which the faults lie 19 Å apart and the guest 13.3 Å from its images. The learned potential PET-MAD, which knows no charge, relaxed 18 starts, in the empty spheres and bonds near the fault and far from it. r²SCAN relaxed every atom from 13 starts, among them the potential's lowest forms, shaken and without symmetry. It took the PAW files Si and Na_pv, and our own optimiser moved the atoms. Any Bader charges are critic2's, on VASP's grid, and any moments are within the PAW spheres. The plane waves had a cutoff of 350 eV, with Gaussian smearing of 0.01 eV, and energies are taken to zero width. The k-mesh was 2×2×1, shifted off Γ. Each final structure was run with and without spin, unless it had closed shells and a gap of over 0.4 eV, and the lower state kept. HSE06 and PBEsol repeated the main sites as single points on r²SCAN's structures, at 350 and 350 eV. The structures were scaled by 0.999 for PBEsol, which brings the pure host to that functional's own volume. HSE06 began from r²SCAN's spin, at the one k-point (¼, ¼, ¼) and with a coarser grid for the orbitals, and its energies add r²SCAN's change from those to its own mesh and grid. There is no spin–orbit coupling, and no vibration or temperature. Neighbours are listed out to 2.87 Å, or to 1.22 times the nearest one's distance if that is more. The clean fault's and the perfect crystal's values are from smaller cells, with their own meshes and cutoffs. VASP's warning BRMIX is harmless where it comes from starting a charged cell with neutral atoms' densities.", "known_errors": "No segregation energy has been checked against a measurement. Wider or longer cells moved ten guests' energies by 0.003 eV (3%) on average, and at most by 0.019. A search with about three times the starts, and harder shakes, changed one of 32 cases drawn at random by over 0.01 eV: an interstitial H, by 0.08. None of those guests had a lone pair. Any checks and tests that are quoted were made in another program, our DFT code, on like cells. On 33 cases in semiconductors, the two programs' segregation energies differed on average by 0.005 eV (2%) in r²SCAN and 0.004 (2%) in HSE06, and at most by 0.04 of 1.5 eV.", "segregation_energy_on_the_lowest_site_found_in_the_fault's_own_layers_eV": {"r2SCAN": -0.722, "HSE06": -0.702, "PBEsol": -0.693}, "agreement": "The methods agree on the sign. They span 0.029, or 4% of their mean size.", "sites": [{"height_ang": 0.0, "segregation_energy_eV": {"r2SCAN": -0.722, "HSE06": -0.702, "PBEsol": -0.693}, "r2SCAN": {"neighbours_ang": "6 Si at 2.629, 5 Si at 2.989, 1 Si at 2.993", "bader_charge_e": 0.8, "gap_on_a_mesh_that_misses_the_band_edges_eV": 0.8}}, {"height_ang": 2.77, "segregation_energy_eV": {"r2SCAN": -0.011}, "r2SCAN": {"neighbours_ang": "4 Si at 2.505, 3 Si at 2.774, 3 Si at 2.780", "bader_charge_e": 0.8, "gap_on_a_mesh_that_misses_the_band_edges_eV": 0.8}}, {"height_ang": -3.53, "segregation_energy_eV": {"r2SCAN": -0.007}, "r2SCAN": {"neighbours_ang": "1 Si at 2.500, 3 Si at 2.507, 3 Si at 2.768, 3 Si at 2.785", "bader_charge_e": 0.8, "gap_on_a_mesh_that_misses_the_band_edges_eV": 0.82}}, {"height_ang": -5.89, "role": "the reference", "stands_at_eV": 0.0, "r2SCAN": {"neighbours_ang": "3 Si at 2.502, 1 Si at 2.512, 3 Si at 2.773, 3 Si at 2.781", "bader_charge_e": 0.8, "gap_on_a_mesh_that_misses_the_band_edges_eV": 0.83}}, {"height_ang": 9.05, "segregation_energy_eV": {"r2SCAN": 0.0}, "r2SCAN": {"neighbours_ang": "3 Si at 2.504, 1 Si at 2.506, 3 Si at 2.772, 3 Si at 2.783", "bader_charge_e": 0.8, "gap_on_a_mesh_that_misses_the_band_edges_eV": 0.84}}], "clean_fault_r2SCAN": {"energy_mJ_per_m2": 19.0, "expansion_along_the_normal_ang": 0.017, "volume_for_each_site_ang3": 20.14}, "perfect_crystal_r2SCAN": {"space_group": "Fd-3m (227)", "unstrained_cell_to_which_the_indices_refer": {"a_ang": 5.44, "b_ang": 5.44, "c_ang": 5.44, "alpha": 90.0, "beta": 90.0, "gamma": 90.0}, "bulk_modulus_at_fixed_shape_and_sites_GPa": 98, "unstrained_gap_on_its_own_denser_mesh_eV": 0.78}, "structures_r2SCAN": {"about": "The atoms are those nearest the guest, in Å from it, with z along the fault's normal.", "cell_ang": [[11.54, -6.663, 0.0], [0.0, 13.325, 0.0], [0.0, 0.0, 37.723]], "at_a_height_of_0.0_ang": ["Na 0.000 0.000 0.000", "Si -2.015 -1.164 -1.220", "Si 0.000 2.327 -1.221", "Si 2.015 -1.164 -1.221", "Si -0.001 2.325 1.226", "Si 2.014 -1.166 1.225", "Si -2.016 -1.165 1.225", "Si 1.936 1.118 -1.983", "Si 0.000 -2.236 -1.983", "Si -1.937 1.118 -1.983", "Si 1.935 1.116 1.987", "Si -1.937 1.116 1.987", "Si 0.000 -2.238 1.987"], "at_the_reference": ["Na 0.000 0.000 0.000", "Si -2.044 -1.180 0.828", "Si 2.045 -1.180 0.827", "Si 0.001 2.361 0.827", "Si 0.000 0.000 -2.512", "Si 0.001 -2.264 1.600", "Si -1.960 1.133 1.600", "Si 1.963 1.133 1.599", "Si -1.962 -1.133 -1.611", "Si 1.963 -1.133 -1.611", "Si 0.001 2.266 -1.611"]}, "run_times": ["r²SCAN relaxation of the perfect crystal, in VASP (2 atoms): 40 s on 16 vCPUs (AMD EPYC).", "r²SCAN relaxation of a fault, with single points of it and of the perfect crystal, in VASP (24 atoms): 175 s on 32 vCPUs (Intel Xeon).", "a search of a guest's sites and forms on the learned potential PET-MAD (288 atoms): 302 s on 16 vCPUs (AMD EPYC).", "r²SCAN runs of the wide cell without a guest, in VASP, 2 runs (288 atoms): 880 to 2,987 s each on 32 vCPUs (AMD EPYC).", "r²SCAN relaxation and single point of a guest at one site, in VASP, 13 runs (289 atoms): 3,071 to 9,830 s each on 32 vCPUs (AMD EPYC, Intel Xeon).", "HSE06 single points on r²SCAN's structures, in VASP, 2 runs (289 atoms): 1,855 to 3,152 s each on 32 vCPUs (AMD EPYC, Intel Xeon).", "PBEsol search for the perfect crystal's volume, in VASP (2 atoms): 10 s on 16 vCPUs (Intel Xeon).", "PBEsol single points on r²SCAN's structures, in VASP, 2 runs (289 atoms): 582 to 784 s each on 32 vCPUs (AMD EPYC)."]}